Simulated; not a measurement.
{"formula": "CmWN3", "space_group": "Ama2", "property": "magnetic ground state among collinear orders", "method": {"name": "r²SCAN", "program": "dft", "known_error": "On compounds of Ce, Yb and the actinides in our tests, it told rightly whether a magnet has a net moment or is an antiferromagnet in 29 of 41, and gave moments to 30 of 43 that have no magnetic order."}, "notes": ["The moments are spins alone, and a site's is that within a sphere whose radius is about 0.4 of its atom's shortest bond.", "The values with spin–orbit coupling rest on a further run, with no atom moved and the spins started along c. All the others leave it out.", "Nearly all the compounds of Cm from which the hull is built are copies of like elements' compounds, so a missing competing phase is likelier than usual.", "The gap in r²SCAN is typically 20 to 30% too narrow, by our tests.", "With spin–orbit coupling a gap in r²SCAN is usually too narrow, so it needn't be nearer the real one than the gap without."], "caution": "Some of these results are doubtful; see the notes after them.", "structure": {"cell": {"a": 3.812, "b": 14.601, "c": 5.585}, "sites": [["Cm", "4b", 0.25, 0.1717, 0], ["W", "4b", 0.25, 0.4128, 0.0426], ["N", "4b", 0.25, 0.0548, 0.6197], ["N", "4b", 0.25, 0.3068, 0.2268], ["N", "4b", 0.25, 0.3786, 0.7332]], "relaxed_in": "r²SCAN", "starting_structure": "a guess, made by putting other elements into another crystal's structure, with its cell estimated from like compounds, by learned potentials and a fit to DFT's volumes"}, "values": {"magnetic_order": "antiferromagnetic", "kind_of_order_is_decided_in_this_method": true, "net_moment_μB_per_formula_unit": 0.0, "site_moments_μB": {"Cm": [6.34, -6.34]}, "with_spin_orbit": {"sizes_of_spin_moments_μB": {"Cm": 6.16}}, "without_it_on_the_same_k_points": {"sizes_of_spin_moments_μB": {"Cm": 6.34}}, "list_of_orders": [{"order": "the ground state's order (spins opposed in all of the Cm–Cm pairs at 3.81 Å, half at 4.08 Å, half at 5.36 Å and none at 5.59 Å)", "energy_meV_per_magnetic_atom": -17.7}, {"order": "spins opposed in all of the Cm–Cm pairs at 3.81 Å, half at 4.08 Å, half at 5.36 Å and all at 5.59 Å", "energy_meV_per_magnetic_atom": -17.3}, {"order": "spins opposed in none of the Cm–Cm pairs at 3.81 Å, all at 4.08 Å, all at 5.36 Å and none at 5.59 Å", "energy_meV_per_magnetic_atom": -13.9}, {"order": "spins opposed in none of the Cm–Cm pairs at 3.81 Å, all at 4.08 Å, none at 5.36 Å and none at 5.59 Å", "energy_meV_per_magnetic_atom": -13.1}, {"order": "parallel spins", "energy_meV_per_magnetic_atom": 0}]}, "ground_state": {"method": "r²SCAN", "program": "dft", "energy_above_hull_meV_per_atom": 19}, "notes_on_the_results": {"notes": ["By their coarse meshes of k-points, the list's energies can be several meV off.", "The crystal lies 19 meV per atom above another structure of this formula, one built by analogy with a form of YWN₃, in space group C2/c.", "Spins are opposed in all of the Cm–Cm pairs at 3.81 Å and in half at 4.08 Å. The spins form (100) layers 1.9 Å apart, two up and two down.", "This is the lowest state found from eight collinear starts. The list's distances and energies, per Cm, are from rougher runs with fewer k-points, on the structure relaxed from parallel spins. With the full k-points, and relaxed only where that promised a gain, this state lies 17.7 meV per Cm below parallel spins. Relaxing this order promised next to no gain, so its structure is the one to which the parallel start relaxed. The list leaves out further states, from −9.2 up."]}}